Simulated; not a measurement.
{"material": "I-42d ZnGeAs₂(101) on Fm-3m Li₂O(111)", "family": "junctions of semiconductors and insulators", "design": {"substrate": "Li2O", "film": "ZnGeAs2", "fit": 1}, "method": "One abrupt interface between two stoichiometric slabs in vacuum, at 0 K, with the film strained to the substrate. Indices are on the axes of each space group's standard setting. Each crystal was relaxed beforehand in r²SCAN+rVV10 in VASP. The learned potential PET-MAD ranked its faces and endings, and with D3 chose the arrangement, and but for magnetic metals and some other magnets set the film's thinning and inner displacements and each slab's far face, which DFT holds as they are. r²SCAN+rVV10 in our DFT code (PAW, 480 eV, dipole correction) relaxed up to 6 Å on each side of the interface, and the same atoms of each slab alone, for up to three pairs of endings. The values are those of the pair with the highest work of separation less the cost of its two cuts, which is the potential's less what the bare slabs gain in DFT. Band edges are those of the unstrained bulk crystals in HSE06, plus any spin–orbit shift from r²SCAN in VASP, lined up by the atoms' potentials in each slab's middle, and followed to the interface along any field there.", "check_against_measurements": {"summary": "The valence offsets were compared with published measurements on 103 pairs, whatever face was measured, and the conduction offsets on 40, many of them derived from measured gaps. They were 0.91 and 0.93 eV off (root mean square). Half of the valence offsets were within 0.38 eV, but 19 missed by over 1 eV, and the worst by 3.9 eV. Sorted afterwards, those with a face that is said to be made neutral by a partly filled plane, or with a warning of a field, did no better than predicting no change, and those with a gap of over 6 eV were about 1.2 eV off. The work and the dipole are unchecked. About a fifth of the library was added after this comparison: most of its magnets, ordered alloys and semimetals, every crystal of over 24 atoms, and those with Pr, Nd or a noble gas.", "properties": {"valence offset": {"bar": "missed, with a mean error in a change of 0.92 eV, against a bar of 0.35 and 1.76 for predicting no change", "least_change_taken_as_resolved": "0.95 eV"}, "conduction offset": {"bar": "missed, with a mean error in a change of 0.70 eV, against a bar of 0.35 and 1.42 for predicting no change", "least_change_taken_as_resolved": "0.95 eV"}}}, "known_limit": "Our DFT code often warns that a k-mesh, which is shifted off Γ, lacks the crystal's symmetry. For 107 bulk crystals with that warning, the HSE06 gaps were within 0.1 eV of VASP's. Its effect on the slabs is untested.", "warnings": ["Nothing tests how far the two crystals would react in time, or whether this interface could be grown. Other faces, endings or oxygen contents can give very different values."], "caution": "Some of these results are doubtful; see the notes after them.", "substrate": {"formula": "Li2O", "space_group": "Fm-3m", "lattice_lengths_A": [4.565, 4.565, 4.565], "face": "(111)", "cells_in_the_ending": 1, "outer_planes_before_relaxing": "Li, O at 0.7 Å, Li at 1.3 Å, Li at 2.6 Å", "on_the_relaxed_bare_face": "each element's outermost atom lies at a depth of 0.0 Å for Li and 0.6 Å for O", "hse06_gap_eV": 6.67, "r2scan_rvv10_gap_without_spin_orbit_coupling_eV": 5.72, "spin_orbit_coupling_included": false, "bare_ionisation_energy_eV": 4.97, "bare_electron_affinity_eV": -1.69}, "film": {"formula": "ZnGeAs2", "space_group": "I-42d", "lattice_lengths_A": [5.655, 5.655, 11.166], "face": "(101)", "cells_in_the_ending": 2, "outer_planes_before_relaxing": "Zn, As at 0.6 Å, Zn at 1.3 Å, As₂ at 1.9 Å", "on_the_relaxed_bare_face": "each element's outermost atom lies at a depth of 0.0 Å for As, 0.5 Å for Zn and 2.1 Å for Ge", "note": "The lattice lengths are the unstrained crystal's, and the bare levels the strained film's.", "hse06_gap_eV": 1.02, "r2scan_rvv10_gap_without_spin_orbit_coupling_eV": 0.65, "spin_orbit_coupling_included": true, "bare_ionisation_energy_eV": 5.0, "bare_electron_affinity_eV": 3.98}, "fit": "2 cells of ZnGeAs₂(101) on 8 of Li₂O(111), with [010] along [1-21], in 72.2 Å² and 248 atoms; the film is strained by +3.1% and −1.1% in the plane and −0.3% along its normal", "values": {"valence_offset_eV": 1.42, "conduction_offset_eV": -4.23, "work_of_separation_J_per_m2": 0.36, "shortest_distance_across_A": 1.97, "interface_dipole_eV": 1.44, "alignment": "straddling (type I), with the lower conduction edge in ZnGeAs₂ and the higher valence edge in ZnGeAs₂"}, "standard_errors": {}, "definitions": {"valence_offset_eV": "The film's valence edge less the substrate's.", "conduction_offset_eV": "The film's conduction edge less the substrate's.", "work_of_separation_J_per_m2": "The energy to part the interface into two relaxed slabs, with the film still strained.", "shortest_distance_across_A": "The shortest distance between an atom of the substrate and one of the film.", "interface_dipole_eV": "How far joining raises the film's levels against the substrate's, from where a common vacuum level puts them."}, "search": ["the learned potential PET-MAD, with D3's dispersion, relaxed 32 placings, and has a work of separation of 0.49 J/m² for this one", "Li₂O ends, before relaxing and in one cell of its face, in Li, O at 0.7 Å, Li at 1.3 Å, Li at 2.6 Å", "ZnGeAs₂(101) is made neutral by a partly filled outer plane, and ends, before relaxing and in 2 cells of its face, in Zn, As at 0.6 Å, Zn at 1.3 Å, As₂ at 1.9 Å"], "other_endings": [], "bonding": "shortest distance across 1.97 Å (Zn–O, the film's atom first); contacts within 1.17 times their covalent radii and 0.7 Å of both atoms' shortest: Zn–O 1.4 per nm² at 1.97 Å, Zn–Li 4.2 per nm² at 2.59–2.66 Å, As–Li 2.8 per nm² at 2.60–2.61 Å", "structure": {"cell_A": [[0.0, 5.591, 0.0], [-12.911, 0.0, 0.0], [0.0, 0.0, 57.6]], "symbols": "Li O Li Li O Li Li O Li Li O Li Li O Li Li O Li Li O Li Li O Li Li O Li Li O Li Li O Li Li O Li Li O Li Li O Li Li O Li Li O Li Li O Li Li O Li Li O Li Li O Li Li O Li Li O Li Li O Li Li O Li Li O Li Li O Li Li O Li Li O Li Li O Li Li O Li Li O Li Li O Li Li O Li Li O Li Li O Li Li O Li Li O Li Li O Li Li O Li Li O Li Li O Li Li O Li Li O Li Li O Li Li O Li Li O Li Li O Li Li O Li Li O Li Li O Li Li O Li Li O Li Li O Li Li O Li Li O Li Li O Li Zn As Zn As As Ge Ge As As Ge Ge As As Zn Zn As As Zn Zn As As Ge Ge As As Ge Ge As As Zn Zn As As Zn Zn As As Ge Ge As As Ge Ge As As Zn Zn As As Zn Zn As As Ge Ge As As Ge Ge As As Zn Zn As As Zn Zn As As Ge Ge As As Ge Ge As As Zn As Zn", "substrate_atoms": 168, "positions_from_the_learned_potential_A": [[-9.68, 1.86, 6.72], [-11.29, 2.79, 7.35], [-8.06, 0.93, 8.01], [-11.3, 2.79, 9.32], [-8.06, 0.93, 9.98], [-9.68, 1.86, 10.62], [-8.07, 0.93, 11.93], [-9.68, 1.86, 12.59], [-11.3, 2.8, 13.24], [-9.68, 1.86, 14.56], [-11.3, 2.8, 15.22], [-8.07, 0.93, 15.88], [-11.3, 2.8, 17.2], [-8.07, 0.93, 17.86], [-9.68, 1.86, 18.52], [-8.08, 0.93, 19.81], [-9.69, 1.87, 20.46], [-11.28, 2.82, 21.14], [-9.69, 1.88, 22.46], [-9.68, 0.01, 23.1], [-8.09, 0.95, 23.74], [-11.3, 4.66, 6.72], [-12.91, 5.59, 7.35], [-9.68, 3.73, 8.01], [-12.91, 5.59, 9.32], [-9.68, 3.73, 9.98], [-11.3, 4.66, 10.62], [-9.68, 3.73, 11.93], [-11.3, 4.66, 12.59], [0.0, 5.59, 13.24], [-11.3, 4.66, 14.56], [0.0, 5.59, 15.22], [-9.68, 3.73, 15.88], [0.0, 5.59, 17.2], [-9.68, 3.73, 17.86], [-11.3, 4.66, 18.52], [-9.69, 3.74, 19.82], [-11.3, 4.67, 20.47], [-12.9, 0.0, 21.16], [-11.28, 4.66, 22.49], [-11.29, 2.81, 23.11], [-9.67, 3.72, 23.84], [-6.45, 1.86, 6.72], [-8.07, 2.79, 7.35], [-4.84, 0.93, 8.01], [-8.07, 2.79, 9.32], [-4.84, 0.93, 9.98], [-6.45, 1.86, 10.62], [-4.84, 0.93, 11.93], [-6.46, 1.86, 12.59], [-8.07, 2.8, 13.24], [-6.46, 1.86, 14.56], [-8.07, 2.8, 15.22], [-4.84, 0.93, 15.88], [-8.07, 2.8, 17.2], [-4.84, 0.93, 17.86], [-6.46, 1.86, 18.52], [-4.85, 0.92, 19.81], [-6.47, 1.86, 20.43], [-8.1, 2.81, 21.11], [-6.5, 1.88, 22.35], [-6.48, 0.01, 23.07], [-5.03, 1.05, 23.72], [-8.07, 4.66, 6.72], [-9.68, 5.59, 7.35], [-6.45, 3.73, 8.01], [-9.68, 5.59, 9.32], [-6.45, 3.73, 9.98], [-8.07, 4.66, 10.62], [-6.46, 3.73, 11.93], [-8.07, 4.66, 12.59], [-9.68, 5.59, 13.24], [-8.07, 4.66, 14.56], [-9.68, 5.59, 15.22], [-6.46, 3.73, 15.88], [-9.68, 5.59, 17.2], [-6.46, 3.73, 17.86], [-8.07, 4.66, 18.52], [-6.47, 3.73, 19.82], [-8.07, 4.66, 20.46], [-9.69, 0.01, 21.14], [-8.1, 4.66, 22.45], [-8.08, 2.79, 23.05], [-6.53, 3.68, 23.75], [-3.23, 1.86, 6.72], [-4.84, 2.79, 7.35], [-1.61, 0.93, 8.01], [-4.84, 2.79, 9.32], [-1.61, 0.93, 9.98], [-3.23, 1.86, 10.62], [-1.61, 0.93, 11.93], [-3.23, 1.86, 12.59], [-4.84, 2.8, 13.24], [-3.23, 1.86, 14.56], [-4.84, 2.8, 15.22], [-1.61, 0.93, 15.88], [-4.84, 2.8, 17.2], [-1.61, 0.93, 17.86], [-3.23, 1.86, 18.52], [-1.59, 0.94, 19.83], [-3.21, 1.83, 20.47], [-4.84, 2.78, 21.06], [-3.21, 1.82, 22.43], [-3.2, 0.03, 23.37], [-1.42, 1.07, 23.85], [-4.84, 4.66, 6.72], [-6.45, 5.59, 7.35], [-3.22, 3.73, 8.01], [-6.46, 5.59, 9.32], [-3.22, 3.73, 9.98], [-4.84, 4.66, 10.62], [-3.23, 3.73, 11.93], [-4.84, 4.66, 12.59], [-6.46, 5.59, 13.24], [-4.84, 4.66, 14.56], [-6.46, 5.59, 15.22], [-3.23, 3.73, 15.88], [-6.46, 5.59, 17.2], [-3.23, 3.73, 17.86], [-4.84, 4.66, 18.52], [-3.21, 3.71, 19.82], [-4.82, 4.67, 20.48], [-6.48, 5.59, 21.12], [-4.9, 4.62, 22.47], [-4.84, 2.74, 22.9], [-3.27, 3.51, 23.73], [-12.91, 1.86, 6.72], [-1.61, 2.79, 7.35], [-11.29, 0.93, 8.01], [-1.61, 2.79, 9.32], [-11.29, 0.93, 9.98], [-12.91, 1.86, 10.62], [-11.3, 0.93, 11.93], [-0.0, 1.86, 12.59], [-1.61, 2.8, 13.24], [-0.0, 1.86, 14.56], [-1.61, 2.8, 15.22], [-11.3, 0.93, 15.88], [-1.61, 2.8, 17.2], [-11.3, 0.93, 17.86], [-0.0, 1.86, 18.52], [-11.3, 0.94, 19.83], [-12.91, 1.87, 20.47], [-1.61, 2.81, 21.15], [-12.87, 1.9, 22.43], [-12.89, 0.02, 23.12], [-11.28, 0.94, 23.8], [-1.61, 4.66, 6.72], [-3.23, 5.59, 7.35], [-12.91, 3.73, 8.01], [-3.23, 5.59, 9.32], [-12.91, 3.73, 9.98], [-1.61, 4.66, 10.62], [-0.0, 3.73, 11.93], [-1.61, 4.66, 12.59], [-3.23, 5.59, 13.24], [-1.61, 4.66, 14.56], [-3.23, 5.59, 15.22], [-0.0, 3.73, 15.88], [-3.23, 5.59, 17.2], [-0.0, 3.73, 17.86], [-1.61, 4.66, 18.52], [-12.9, 3.73, 19.83], [-1.63, 4.67, 20.5], [-3.22, 5.56, 21.07], [-1.56, 4.67, 22.55], [-1.6, 2.81, 23.08], [-12.86, 3.73, 23.86], [-12.56, 2.65, 50.38], [-11.07, 0.95, 50.88], [-9.42, 2.27, 49.66], [-1.04, 4.28, 49.46], [-7.24, 1.15, 49.53], [-11.91, 5.52, 48.83], [-5.56, 2.39, 48.33], [-3.46, 1.28, 48.45], [-9.98, 4.1, 48.16], [-1.62, 2.74, 47.6], [-8.06, 5.47, 47.59], [-12.59, 1.33, 46.91], [-6.08, 4.19, 46.87], [-10.64, 2.68, 46.29], [-4.09, 5.59, 46.38], [-2.23, 4.13, 45.69], [-8.69, 1.32, 45.69], [-0.3, 5.51, 45.06], [-6.76, 2.71, 45.06], [-11.28, 4.12, 44.42], [-4.82, 1.33, 44.42], [-9.34, 5.51, 43.8], [-2.88, 2.71, 43.8], [-0.95, 1.32, 43.17], [-7.4, 4.12, 43.17], [-11.91, 2.71, 42.54], [-5.46, 5.51, 42.54], [-9.96, 1.33, 41.92], [-3.51, 4.13, 41.92], [-8.02, 2.71, 41.28], [-1.56, 5.5, 41.28], [-12.52, 4.13, 40.65], [-6.07, 1.34, 40.65], [-10.58, 5.51, 40.03], [-4.12, 2.71, 40.03], [-8.64, 4.12, 39.39], [-2.19, 1.33, 39.39], [-6.7, 5.51, 38.77], [-0.25, 2.71, 38.77], [-11.22, 1.32, 38.14], [-4.77, 4.12, 38.14], [-9.28, 2.71, 37.51], [-2.82, 5.51, 37.51], [-7.33, 1.33, 36.89], [-0.87, 4.13, 36.89], [-5.38, 2.71, 36.25], [-11.84, 5.5, 36.25], [-9.89, 4.13, 35.63], [-3.43, 1.34, 35.63], [-7.94, 5.51, 35.0], [-1.49, 2.71, 35.0], [-6.01, 4.12, 34.36], [-12.46, 1.33, 34.36], [-4.07, 5.51, 33.74], [-10.52, 2.71, 33.74], [-8.59, 1.32, 33.11], [-2.13, 4.12, 33.11], [-6.64, 2.71, 32.48], [-0.19, 5.51, 32.48], [-4.69, 1.33, 31.86], [-11.15, 4.13, 31.86], [-2.72, 2.67, 31.25], [-9.22, 5.5, 31.26], [-7.3, 4.12, 30.61], [-0.81, 1.32, 30.56], [-5.33, 5.45, 30.04], [-11.88, 2.81, 29.87], [-3.35, 4.12, 29.44], [-9.89, 1.39, 29.41], [-1.45, 5.5, 28.63], [-7.92, 2.71, 28.69], [-5.97, 1.33, 28.23], [-12.52, 4.06, 27.76], [-4.0, 2.69, 27.6], [-10.45, 5.26, 27.86], [-2.05, 1.44, 26.81], [-8.72, 4.03, 26.74], [-6.55, 5.15, 26.77], [-4.88, 3.81, 25.74], [-3.26, 5.52, 25.34]], "relaxed_positions_A": [[-9.68, 1.86, 6.72], [-11.29, 2.79, 7.35], [-8.06, 0.93, 8.01], [-11.3, 2.79, 9.32], [-8.06, 0.93, 9.98], [-9.68, 1.86, 10.62], [-8.07, 0.93, 11.93], [-9.68, 1.86, 12.59], [-11.3, 2.8, 13.24], [-9.68, 1.86, 14.56], [-11.3, 2.8, 15.22], [-8.07, 0.93, 15.88], [-11.3, 2.8, 17.2], [-8.07, 0.93, 17.86], [-9.68, 1.86, 18.52], [-8.08, 0.93, 19.82], [-9.69, 1.87, 20.48], [-11.28, 2.81, 21.15], [-9.69, 1.88, 22.48], [-9.68, 0.01, 23.14], [-8.08, 0.95, 23.78], [-11.3, 4.66, 6.72], [-12.91, 5.59, 7.35], [-9.68, 3.73, 8.01], [-12.91, 5.59, 9.32], [-9.68, 3.73, 9.98], [-11.3, 4.66, 10.62], [-9.68, 3.73, 11.93], [-11.3, 4.66, 12.59], [0.0, 5.59, 13.24], [-11.3, 4.66, 14.56], [0.0, 5.59, 15.22], [-9.68, 3.73, 15.88], [0.0, 5.59, 17.2], [-9.68, 3.73, 17.86], [-11.3, 4.66, 18.52], [-9.69, 3.74, 19.82], [-11.3, 4.67, 20.49], [-12.9, 0.0, 21.18], [-11.28, 4.66, 22.5], [-11.29, 2.81, 23.14], [-9.67, 3.72, 23.85], [-6.45, 1.86, 6.72], [-8.07, 2.79, 7.35], [-4.84, 0.93, 8.01], [-8.07, 2.79, 9.32], [-4.84, 0.93, 9.98], [-6.45, 1.86, 10.62], [-4.84, 0.93, 11.93], [-6.46, 1.86, 12.59], [-8.07, 2.8, 13.24], [-6.46, 1.86, 14.56], [-8.07, 2.8, 15.22], [-4.84, 0.93, 15.88], [-8.07, 2.8, 17.2], [-4.84, 0.93, 17.86], [-6.46, 1.86, 18.52], [-4.86, 0.93, 19.82], [-6.47, 1.86, 20.44], [-8.1, 2.81, 21.12], [-6.5, 1.89, 22.37], [-6.48, 0.01, 23.1], [-5.04, 1.07, 23.77], [-8.07, 4.66, 6.72], [-9.68, 5.59, 7.35], [-6.45, 3.73, 8.01], [-9.68, 5.59, 9.32], [-6.45, 3.73, 9.98], [-8.07, 4.66, 10.62], [-6.46, 3.73, 11.93], [-8.07, 4.66, 12.59], [-9.68, 5.59, 13.24], [-8.07, 4.66, 14.56], [-9.68, 5.59, 15.22], [-6.46, 3.73, 15.88], [-9.68, 5.59, 17.2], [-6.46, 3.73, 17.86], [-8.07, 4.66, 18.52], [-6.47, 3.73, 19.83], [-8.08, 4.66, 20.48], [-9.69, 0.01, 21.16], [-8.09, 4.66, 22.47], [-8.08, 2.79, 23.08], [-6.51, 3.68, 23.77], [-3.23, 1.86, 6.72], [-4.84, 2.79, 7.35], [-1.61, 0.93, 8.01], [-4.84, 2.79, 9.32], [-1.61, 0.93, 9.98], [-3.23, 1.86, 10.62], [-1.61, 0.93, 11.93], [-3.23, 1.86, 12.59], [-4.84, 2.8, 13.24], [-3.23, 1.86, 14.56], [-4.84, 2.8, 15.22], [-1.61, 0.93, 15.88], [-4.84, 2.8, 17.2], [-1.61, 0.93, 17.86], [-3.23, 1.86, 18.52], [-1.59, 0.94, 19.83], [-3.21, 1.83, 20.48], [-4.84, 2.78, 21.08], [-3.22, 1.82, 22.45], [-3.2, 0.04, 23.43], [-1.43, 1.07, 23.88], [-4.84, 4.66, 6.72], [-6.45, 5.59, 7.35], [-3.22, 3.73, 8.01], [-6.46, 5.59, 9.32], [-3.22, 3.73, 9.98], [-4.84, 4.66, 10.62], [-3.23, 3.73, 11.93], [-4.84, 4.66, 12.59], [-6.46, 5.59, 13.24], [-4.84, 4.66, 14.56], [-6.46, 5.59, 15.22], [-3.23, 3.73, 15.88], [-6.46, 5.59, 17.2], [-3.23, 3.73, 17.86], [-4.84, 4.66, 18.52], [-3.21, 3.71, 19.83], [-4.82, 4.67, 20.49], [-6.47, 5.59, 21.13], [-4.89, 4.63, 22.49], [-4.84, 2.76, 22.93], [-3.27, 3.52, 23.76], [-12.91, 1.86, 6.72], [-1.61, 2.79, 7.35], [-11.29, 0.93, 8.01], [-1.61, 2.79, 9.32], [-11.29, 0.93, 9.98], [-12.91, 1.86, 10.62], [-11.3, 0.93, 11.93], [0.0, 1.86, 12.59], [-1.61, 2.8, 13.24], [0.0, 1.86, 14.56], [-1.61, 2.8, 15.22], [-11.3, 0.93, 15.88], [-1.61, 2.8, 17.2], [-11.3, 0.93, 17.86], [0.0, 1.86, 18.52], [-11.3, 0.94, 19.83], [-12.91, 1.87, 20.49], [-1.6, 2.81, 21.17], [-12.87, 1.9, 22.46], [-12.9, 0.03, 23.16], [-11.28, 0.95, 23.82], [-1.61, 4.66, 6.72], [-3.23, 5.59, 7.35], [-12.91, 3.73, 8.01], [-3.23, 5.59, 9.32], [-12.91, 3.73, 9.98], [-1.61, 4.66, 10.62], [0.0, 3.73, 11.93], [-1.61, 4.66, 12.59], [-3.23, 5.59, 13.24], [-1.61, 4.66, 14.56], [-3.23, 5.59, 15.22], [0.0, 3.73, 15.88], [-3.23, 5.59, 17.2], [0.0, 3.73, 17.86], [-1.61, 4.66, 18.52], [-12.9, 3.73, 19.84], [-1.63, 4.67, 20.52], [-3.22, 5.57, 21.06], [-1.58, 4.68, 22.57], [-1.61, 2.81, 23.12], [-12.87, 3.73, 23.87], [-12.56, 2.64, 50.45], [-11.08, 0.94, 50.95], [-9.42, 2.26, 49.73], [-1.05, 4.27, 49.53], [-7.24, 1.14, 49.6], [-11.91, 5.51, 48.9], [-5.56, 2.38, 48.4], [-3.47, 1.27, 48.53], [-9.99, 4.08, 48.23], [-1.62, 2.73, 47.68], [-8.06, 5.46, 47.66], [-12.59, 1.32, 46.99], [-6.08, 4.18, 46.94], [-10.65, 2.67, 46.36], [-4.09, 5.58, 46.45], [-2.24, 4.12, 45.76], [-8.69, 1.31, 45.76], [-0.31, 5.49, 45.13], [-6.76, 2.7, 45.13], [-11.28, 4.11, 44.5], [-4.83, 1.32, 44.5], [-9.34, 5.5, 43.88], [-2.88, 2.7, 43.88], [-0.95, 1.31, 43.24], [-7.4, 4.11, 43.24], [-11.91, 2.7, 42.61], [-5.46, 5.49, 42.61], [-9.97, 1.32, 41.99], [-3.51, 4.12, 41.99], [-8.02, 2.69, 41.35], [-1.57, 5.49, 41.35], [-12.53, 4.12, 40.73], [-6.07, 1.33, 40.73], [-10.58, 5.49, 40.1], [-4.13, 2.7, 40.1], [-8.65, 4.11, 39.47], [-2.19, 1.32, 39.47], [-6.7, 5.5, 38.85], [-0.25, 2.7, 38.85], [-11.22, 1.31, 38.21], [-4.77, 4.11, 38.21], [-9.28, 2.7, 37.58], [-2.82, 5.49, 37.58], [-7.33, 1.32, 36.96], [-0.87, 4.12, 36.96], [-5.39, 2.69, 36.32], [-11.84, 5.49, 36.32], [-9.89, 4.12, 35.7], [-3.43, 1.33, 35.7], [-7.95, 5.49, 35.07], [-1.49, 2.7, 35.07], [-6.01, 4.11, 34.44], [-12.47, 1.32, 34.44], [-4.07, 5.5, 33.82], [-10.52, 2.7, 33.82], [-8.59, 1.31, 33.18], [-2.13, 4.11, 33.18], [-6.64, 2.7, 32.55], [-0.19, 5.49, 32.55], [-4.69, 1.32, 31.93], [-11.15, 4.12, 31.93], [-2.71, 2.67, 31.31], [-9.22, 5.48, 31.33], [-7.3, 4.11, 30.68], [-0.81, 1.3, 30.62], [-5.32, 5.44, 30.1], [-11.86, 2.78, 29.96], [-3.35, 4.12, 29.5], [-9.88, 1.38, 29.47], [-1.46, 5.48, 28.7], [-7.89, 2.68, 28.79], [-5.97, 1.31, 28.27], [-12.51, 4.05, 27.85], [-4.01, 2.67, 27.67], [-10.42, 5.19, 28.0], [-2.04, 1.44, 26.87], [-8.71, 3.95, 26.83], [-6.57, 5.12, 26.81], [-4.88, 3.78, 25.79], [-3.27, 5.52, 25.4]], "largest_force_eV_per_A": 0.037}, "notes_on_the_results": {"warnings": ["ZnGeAs₂'s bare levels, and so the dipole, are those of its partly filled plane, and may be far from a real surface's. So may the line-up, where the crystals hardly bond."]}, "run_times": ["structure search with the learned potential PET-MAD and D3 (248 atoms): 918 s on 16 vCPUs (AMD EPYC).", "r²SCAN+rVV10 potentials and edges of a bulk crystal in our DFT code, 2 runs (3 to 8 atoms): 4 to 7 s each on 16 vCPUs (AMD EPYC, Intel Xeon).", "HSE06 band edges of a bulk crystal in our DFT code, 2 runs (3 to 8 atoms): 4 to 28 s each on 16 vCPUs (AMD EPYC, Intel Xeon).", "r²SCAN+rVV10 relaxation of a slab in our DFT code, 3 runs (80 to 248 atoms): 74 to 1,234 s each on 16 vCPUs (AMD EPYC).", "r²SCAN+rVV10 single point of a slab in our DFT code, 3 runs (80 to 248 atoms): 30 to 411 s each on 16 vCPUs (AMD EPYC, Intel Xeon)."]}